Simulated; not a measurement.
{"formula": "Ac3Os2O10", "space_group": "C2/m", "property": "Bader charges", "method": {"name": "r²SCAN, with Bader's analysis of the density", "program": "our DFT code", "known_error": "In our tests on over 100 crystals, our DFT code's and VASP's mean charges of an element differed by 0.01 e in the median, and by about 0.3 e at most, in perchlorates, where our DFT code's match a calculation with all the electrons."}, "notes": ["Sites are numbered by element in the order of the structure's list, and are given only where an element's atoms differ by 0.05 e or more.", "A Bader charge is not an oxidation state: in a salt it's usually smaller, and in an alloy it also counts how the atoms share the space.", "Our own script averages the atoms' charges, and gives any maximum of the density on a bond between two like atoms of a non-metal or metalloid to those atoms.", "Electrons between the atoms, as in an electride, count as an atom's unless the density has a maximum there.", "The values leave out spin–orbit coupling.", "The remaining notes are on the crystal's structure and ground state.", "Without a U, r²SCAN can turn an insulating oxide or halide with moments into a metal.", "The magnetic orders were compared without spin–orbit coupling, which is strong on Os, and can change which is lowest.", "r²SCAN can give a metal moments that are too large, or that the real one lacks, and can choose the wrong order."], "caution": "The crystal's structure or ground state is in some doubt; see the notes after the results.", "values": {"mean_charges_e": {"Ac": 2.35, "Os": 2.31, "O": -1.17}, "charges_of_unlike_sites_e": {"Ac1": 2.39, "Ac2": 2.33, "O1": -1.24, "O2": -1.22, "O3": -1.07, "O4": -1.15}, "mean_basin_volumes_Å3": {"Ac": 20.6, "Os": 10.0, "O": 12.9}}, "structure": {"cell": {"a": 8.131, "b": 8.199, "c": 7.07, "beta": 116.61}, "sites": [["Ac", "2a", 0, 0, 0], ["Ac", "4h", 0, 0.2583, 0.5], ["Os", "4i", 0.3664, 0, 0.8237], ["O", "4i", 0.1025, 0, 0.7203], ["O", "4i", 0.3186, 0, 0.5268], ["O", "4i", 0.3653, 0, 0.1054], ["O", "8j", 0.1391, 0.2688, 0.2082]], "relaxed_in": "r²SCAN", "starting_structure": "a guess, made by putting other elements into another crystal's structure, and relaxing or resizing it with learned potentials"}, "ground_state": {"method": "r²SCAN", "program": "our DFT code", "energy_above_hull_meV_per_atom": 0, "magnetic_order": "antiferromagnetic", "kind_of_order_is_decided_in_this_method": false}, "notes_on_the_results": {"notes": ["The remaining notes are on the crystal's structure and ground state.", "The magnetic order is undecided, since the lowest states are too close to rank with confidence."]}, "run_times": {"this_property": ["Our DFT code, r²SCAN single point with Bader charges (30 atoms, 240 k-points, spin-polarised): 82 s on 16 vCPUs (AMD EPYC)."]}}